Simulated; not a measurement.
{"material": "amorphous Ge₃₂Sb₁₁Te₃₀.₂Se₂₆.₈", "family": "chalcogenide glasses", "design": {"Ge": 32, "As": 0, "Sb": 11, "Si": 0, "Ga": 0, "chalcogens": {"Te": 53, "Se": 47}}, "nominal_atomic_percent": {"Ge": 32, "Sb": 11, "Te": 30.21, "Se": 26.79}, "method": "One small cell of this glass, which a learned potential quenched from the melt. r²SCAN-D3 in the DFT code relaxed the atoms without spin, in a cell whose volume the potential had set, and HSE06 was run on the result. A gap lies between a cell's highest filled and lowest empty levels at Γ. The gap without tail states leaves about four orbitals per hundred atoms out of each band. The formation energy is from the elements' crystals, with no correction. The quench is many orders of magnitude faster than any real melt's, and the glass has no hydrogen or pores, so a deposited film may be denser or lighter. This composition may crystallise or unmix when it is really melted. In tests r²SCAN-D3 lowered the potential's resting cells by 20 to 75 meV/atom, so the potential's structures are approximate.", "check_against_measurements": "None of these values has been checked against measurements.", "atoms_in_the_cell": {"Ge": 25, "Sb": 8, "Se": 21, "Te": 24}, "shows_crystalline_order": false, "formation_energy_ev_per_atom": -0.06, "r2scan_gap_ev": 0.764, "r2scan_gap_without_tail_states_ev": 1.235, "hse06_gap_ev": 1.046, "hse06_gap_without_tail_states_ev": 1.578, "relaxation": {"converged": true, "steps": 25, "energy_change_ev": -2.681, "largest_force_left_ev_per_angstrom": 0.045}, "structure_from_the_learned_potential": {"cubic_cell_side_angstrom": 13.471, "positions_angstrom": {"Ge": [[12.138, 3.297, 9.0], [1.714, 6.293, 6.544], [4.874, 1.406, 3.408], [11.019, 6.417, 5.81], [10.991, 12.593, 3.175], [9.425, 0.716, 9.133], [12.6, 11.663, 0.029], [1.147, 1.402, 1.592], [6.14, 8.704, 7.675], [1.249, 8.981, 11.48], [6.766, 11.187, 5.189], [0.035, 4.809, 3.339], [8.845, 3.824, 7.272], [3.594, 11.155, 2.99], [10.746, 10.117, 5.443], [7.423, 7.907, 12.325], [9.444, 0.268, 6.518], [2.301, 2.875, 8.549], [4.659, 11.473, 6.53], [13.285, 8.499, 3.583], [1.588, 2.452, 11.585], [4.191, 8.591, 0.149], [5.732, 5.781, 6.787], [9.88, 11.294, 11.23], [11.545, 3.649, 0.165]], "Sb": [[6.87, 11.951, 1.18], [1.98, 0.107, 5.406], [8.385, 3.658, 11.443], [5.183, 2.645, 13.081], [11.465, 7.125, 11.539], [7.292, 7.572, 2.643], [0.185, 13.146, 11.488], [8.399, 2.553, 1.885]], "Se": [[7.63, 4.971, 5.567], [6.025, 4.751, 11.764], [10.3, 10.143, 3.143], [5.221, 6.771, 1.296], [5.877, 3.45, 2.126], [2.512, 9.651, 1.432], [6.079, 10.081, 3.03], [12.495, 8.523, 6.093], [8.825, 8.454, 0.765], [10.314, 2.478, 5.965], [3.596, 1.901, 10.313], [9.349, 4.692, 0.529], [7.821, 1.451, 13.037], [5.149, 7.829, 5.683], [4.842, 10.399, 8.676], [10.228, 12.005, 0.014], [2.341, 2.241, 3.696], [0.864, 4.327, 9.915], [6.308, 6.684, 8.932], [4.239, 0.349, 6.698], [3.034, 7.446, 11.876]], "Te": [[7.25, 2.419, 8.789], [7.812, 13.408, 4.286], [13.093, 4.581, 6.105], [0.179, 12.177, 2.386], [0.594, 1.047, 7.755], [8.457, 9.943, 6.864], [9.276, 8.825, 10.451], [11.399, 6.54, 3.059], [2.507, 3.856, 0.214], [2.473, 10.443, 5.473], [3.601, 4.18, 6.595], [13.368, 5.492, 13.444], [4.315, 13.309, 1.169], [2.283, 11.321, 10.985], [12.851, 9.02, 13.42], [1.979, 6.781, 3.863], [5.853, 10.285, 12.446], [11.852, 11.97, 9.632], [11.332, 2.107, 11.493], [13.311, 7.915, 9.581], [12.054, 2.292, 2.357], [10.206, 5.359, 8.938], [7.793, 12.497, 10.308], [11.788, 12.503, 5.882]]}}, "structure_relaxed_by_dft": {"cubic_cell_side_angstrom": 13.471, "positions_angstrom": {"Ge": [[12.021, 2.829, 9.79], [1.842, 6.71, 6.614], [4.59, 1.25, 2.959], [11.045, 7.112, 6.595], [10.803, 12.647, 2.746], [9.575, 0.88, 8.985], [12.627, 11.706, 12.969], [0.719, 1.602, 1.541], [6.037, 8.354, 7.234], [1.534, 9.182, 11.401], [6.878, 11.066, 5.237], [13.026, 4.467, 4.738], [8.818, 4.417, 6.97], [4.006, 11.207, 3.076], [10.815, 10.424, 5.346], [7.303, 8.016, 12.241], [9.69, 0.547, 6.463], [2.198, 2.793, 8.813], [4.641, 11.269, 6.444], [12.79, 8.024, 3.457], [1.876, 2.118, 12.026], [4.457, 9.008, 0.191], [5.487, 5.366, 6.484], [9.782, 11.125, 10.698], [11.416, 3.753, 0.556]], "Sb": [[6.491, 12.616, 1.065], [1.934, 0.052, 5.462], [8.478, 3.495, 11.292], [5.342, 2.972, 12.895], [11.675, 7.299, 11.761], [7.477, 7.588, 2.613], [0.128, 13.029, 10.797], [8.32, 2.472, 2.137]], "Se": [[6.956, 3.978, 5.312], [6.547, 5.138, 11.785], [10.491, 10.168, 2.982], [5.35, 7.041, 1.254], [5.81, 3.452, 2.009], [2.738, 9.868, 1.511], [6.384, 10.061, 3.078], [12.757, 8.938, 5.859], [8.934, 8.207, 0.572], [10.398, 2.777, 6.003], [3.687, 1.673, 10.218], [9.163, 4.553, 0.748], [8.086, 0.925, 0.028], [4.891, 7.348, 5.316], [4.726, 9.979, 8.444], [10.248, 11.635, 12.998], [2.222, 2.031, 3.611], [0.836, 3.904, 10.45], [6.249, 6.34, 8.518], [4.29, 0.163, 6.582], [3.424, 7.819, 11.876]], "Te": [[7.487, 2.66, 8.67], [7.773, 13.459, 4.67], [12.977, 5.412, 7.422], [0.004, 12.429, 1.921], [0.45, 1.431, 7.429], [8.408, 9.477, 6.579], [9.104, 8.655, 10.239], [10.883, 6.071, 4.03], [2.933, 4.169, 13.462], [2.682, 10.179, 5.174], [3.109, 4.184, 6.679], [13.075, 5.689, 0.31], [3.886, 0.233, 0.55], [2.477, 11.535, 10.83], [13.322, 9.215, 13.451], [1.51, 6.331, 3.961], [6.081, 10.714, 12.398], [11.803, 11.572, 9.121], [11.565, 1.839, 12.301], [0.2, 7.741, 9.7], [11.861, 2.468, 2.735], [10.467, 5.083, 10.016], [7.808, 12.636, 9.952], [11.892, 12.935, 5.333]]}}, "run_times": ["a learned potential's quench at 0.5 K/ps in LAMMPS, 4 melts to a run, 4 runs (399 to 400 atoms): 5,291 to 7,070 s each on 4 vCPUs (AMD EPYC).", "a learned potential's quench of 6 small cells in LAMMPS (78 atoms): 232 s on 4 vCPUs (AMD EPYC).", "r²SCAN-D3 relaxation, 6 runs (78 to 82 atoms): 100 to 365 s each on 16 vCPUs (AMD EPYC, Intel Xeon).", "r²SCAN-D3 single point, 6 runs (78 to 82 atoms): 10 to 20 s each on 16 vCPUs (AMD EPYC, Intel Xeon).", "HSE06 single point, 6 runs (78 to 82 atoms): 27 to 51 s each on 16 vCPUs (AMD EPYC, Intel Xeon)."]}